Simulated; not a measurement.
{"series": "Adsorption of ZrCl4 on fluorinated crystalline oxides", "what_changes": "the oxide", "about": "These values are gathered from the members' own records, and the series may have further members that aren't given here. A pair of members is compared in the methods that have both. The methods disagree on it if two put it in opposite orders, each by more than any stated margin, and it's otherwise too close to tell if one is within that margin. Signs are counted likewise. A percentage is null where the mean size is within the margin. Agreement between methods doesn't show that they're right.", "quantities": [{"quantity": "adsorption energy, in eV", "methods_and_checks": ["Plane-wave PAW DFT, with one adsorbate in a periodic slab's cell. A learned potential proposed the poses, r²SCAN+rVV10 relaxed the best, and the other functionals took its lowest structure, which they relaxed again on metals and left as it was elsewhere, so another form may be lower in them. Each value is for the lowest structure found in which the adsorbate stays whole, counted from the clean slab and the free adsorbate, and is negative for binding. A member that reacted in every start, or in effect in its lowest structure, is missing. Reactions weren't searched for and no barrier was calculated, so a member with no remark on a lower product may be only metastable too. Members can also differ in their cell, as each one's coverage shows, and unlike surfaces in their slab's thickness and in how fully they're ended."], "members": [{"member": "fluorinated MgO(111), with 13.1 bridging F per nm²", "note": "1.1 per nm²; no bond to the surface; its class is unchecked against measurements", "r²SCAN+rVV10": -0.38, "rev-vdW-DF2": -0.31, "RPBE-D3": -0.47, "HSE06-D3": -0.66, "ωB97M-V": -0.4}, {"member": "fluorinated α-Al₂O₃(0001), with 15.3 bridging F per nm²", "note": "0.7 per nm²; no bond to the surface; its class is unchecked against measurements", "r²SCAN+rVV10": -0.36, "rev-vdW-DF2": -0.3, "RPBE-D3": -0.39, "HSE06-D3": -0.55, "ωB97M-V": -0.39}, {"member": "α-cristobalite SiO₂(101) with 4.9 F per nm²", "note": "0.6 per nm²; Zr bonded to the surface's F at 2.58 Å; its class is unchecked against measurements", "r²SCAN+rVV10": -0.48, "rev-vdW-DF2": -0.34, "RPBE-D3": -0.32, "HSE06-D3": -0.53, "ωB97M-V": -0.49}, {"member": "fluorinated anatase TiO₂(101), with 5.2 terminal F and 5.2 bridging F per nm²", "note": "0.9 per nm²; Zr bonded to the surface's F at 2.41 Å; its class is unchecked against measurements", "r²SCAN+rVV10": -0.56, "rev-vdW-DF2": -0.38, "RPBE-D3": -0.4, "HSE06-D3": -0.7, "ωB97M-V": -0.58}, {"member": "fluorinated wurtzite ZnO(10-10), with 11.9 F per nm²", "note": "0.7 per nm²; Zr bonded to the surface's O at 2.04 Å, with 3 Zn–F bonds of the slab opened; counted from a metastable form of the clean slab; the search also met a lower product of a reaction, at -2.85 eV in r²SCAN+rVV10; its class is unchecked against measurements", "r²SCAN+rVV10": -2.5, "rev-vdW-DF2": -1.48, "RPBE-D3": -0.75, "HSE06-D3": -2.14, "ωB97M-V": -2.42}, {"member": "fluorinated β-Ga₂O₃(010), with 2.9 terminal F and 8.7 bridging F per nm²", "note": "0.7 per nm²; Zr bonded to the surface's F at 2.18 Å, with 1 Ga–F bond of the slab opened; counted from a metastable form of the clean slab; its class is unchecked against measurements", "r²SCAN+rVV10": -2.34, "rev-vdW-DF2": -1.68, "RPBE-D3": -0.91, "HSE06-D3": -2.19, "ωB97M-V": -2.32}, {"member": "fluorinated rutile GeO₂(110), with 5.6 terminal F and 5.6 bridging F per nm²", "note": "0.9 per nm²; Zr bonded to the surface's F at 2.49 Å; its class is unchecked against measurements", "r²SCAN+rVV10": -0.6, "rev-vdW-DF2": -0.42, "RPBE-D3": -0.36, "HSE06-D3": -0.67, "ωB97M-V": -0.63}, {"member": "fluorinated bixbyite Y₂O₃(111), with 3.1 bridging F per nm²", "note": "0.5 per nm²; Zr bonded to the surface's O at 2.05 Å, with 1 Zr–Cl bond much stretched; the search also met a lower product of a reaction, at -3.70 eV in r²SCAN+rVV10; its class is unchecked against measurements; its own record has a doubt", "r²SCAN+rVV10": -3.25, "rev-vdW-DF2": -2.67, "RPBE-D3": -2.25, "HSE06-D3": -3.48, "ωB97M-V": -3.41}, {"member": "fluorinated bixbyite In₂O₃(111), with 3.4 bridging F per nm²", "note": "0.6 per nm²; Zr bonded to the surface's F at 2.00 Å, with 1 In–O and 1 In–F bonds of the slab opened; its class is unchecked against measurements", "r²SCAN+rVV10": -2.71, "rev-vdW-DF2": -2.1, "RPBE-D3": -1.76, "HSE06-D3": -2.88, "ωB97M-V": -2.87}, {"member": "fluorinated rutile SnO₂(110), with 4.7 terminal F and 4.7 bridging F per nm²", "note": "0.8 per nm²; Zr bonded to the surface's F at 2.10 Å, with 1 Zr–Cl bond much stretched, with 1 Sn–F bond of the slab opened; its class is unchecked against measurements; its own record has a doubt", "r²SCAN+rVV10": -1.43, "rev-vdW-DF2": -1.08, "RPBE-D3": -0.8, "HSE06-D3": -1.47, "ωB97M-V": -1.52}, {"member": "fluorinated hexagonal La₂O₃(0001), with 15.0 F per nm²", "note": "0.8 per nm²; Zr bonded to the surface's F at 2.00 Å, with 3 La–F bonds of the slab opened; counted from a metastable form of the clean slab; its class is unchecked against measurements", "r²SCAN+rVV10": -2.08, "rev-vdW-DF2": -1.52, "RPBE-D3": -1.1, "HSE06-D3": -2.09, "ωB97M-V": -2.24}, {"member": "fluorinated monoclinic HfO₂(-111), with 18.3 F per nm²", "note": "0.8 per nm²; Cl bonded to the surface's Hf at 2.49 Å, with 1 Zr–Cl bond much stretched, with 1 Hf–F bond of the slab opened; counted from a metastable form of the clean slab; its class is unchecked against measurements; its own record has a doubt", "r²SCAN+rVV10": -1.06, "rev-vdW-DF2": -0.66, "RPBE-D3": -0.3, "HSE06-D3": -1.15, "ωB97M-V": -1.17}], "agreement": {"margin": 0.05, "all methods": {"on_each_member's_sign": {"agree": 12, "disagree": 0}, "on_each_pair's_order": {"agree": 47, "disagree": 11, "too_close_to_tell": 8}}, "rev-vdW-DF2 against r²SCAN+rVV10": {"on_each_member's_sign": {"agree": 12, "disagree": 0}, "on_each_pair's_order": {"agree": 59, "disagree": 1, "too_close_to_tell": 6}, "mean_difference": 0.401, "mean_absolute_difference_as_percent_of_the_mean_size": 27.1, "mean_absolute_difference_in_changes_between_members_as_percent_of_their_mean_size": 27.7}, "RPBE-D3 against r²SCAN+rVV10": {"on_each_member's_sign": {"agree": 12, "disagree": 0}, "on_each_pair's_order": {"agree": 48, "disagree": 11, "too_close_to_tell": 7}, "mean_difference": 0.662, "mean_absolute_difference_as_percent_of_the_mean_size": 46.1, "mean_absolute_difference_in_changes_between_members_as_percent_of_their_mean_size": 56.6}, "HSE06-D3 against r²SCAN+rVV10": {"on_each_member's_sign": {"agree": 12, "disagree": 0}, "on_each_pair's_order": {"agree": 58, "disagree": 1, "too_close_to_tell": 7}, "mean_difference": -0.0633, "mean_absolute_difference_as_percent_of_the_mean_size": 10.0, "mean_absolute_difference_in_changes_between_members_as_percent_of_their_mean_size": 15.7}, "ωB97M-V against r²SCAN+rVV10": {"on_each_member's_sign": {"agree": 12, "disagree": 0}, "on_each_pair's_order": {"agree": 64, "disagree": 0, "too_close_to_tell": 2}, "mean_difference": -0.0575, "mean_absolute_difference_as_percent_of_the_mean_size": 5.0, "mean_absolute_difference_in_changes_between_members_as_percent_of_their_mean_size": 7.4}}}]}